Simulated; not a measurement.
{"formula": "Y5W2C7", "space_group": "Cmmm", "property": "Bader charges", "method": {"name": "r²SCAN, with Bader's analysis of the density", "program": "our DFT code", "known_error": "In our tests on over 100 crystals, our DFT code's and VASP's mean charges of an element differed by 0.01 e in the median, and by about 0.3 e at most, in perchlorates, where our DFT code's match a calculation with all the electrons."}, "notes": ["Sites are numbered by element in the order of the structure's list, and are given only where an element's atoms differ by 0.05 e or more.", "A Bader charge is not an oxidation state: in a salt it's usually smaller, and in an alloy it also counts how the atoms share the space.", "Our own script averages the atoms' charges, and gives any maximum of the density on a bond between two like atoms of a non-metal or metalloid to those atoms.", "Electrons between the atoms, as in an electride, count as an atom's unless the density has a maximum there.", "The values leave out spin–orbit coupling."], "structure": {"cell": {"a": 8.063, "b": 14.81, "c": 3.414}, "sites": [["Y", "2a", 0, 0, 0], ["Y", "8q", 0.2019, 0.3709, 0.5], ["W", "4i", 0, 0.2131, 0], ["C", "2b", 0.5, 0, 0], ["C", "4e", 0.25, 0.25, 0], ["C", "4g", 0.333, 0, 0], ["C", "4j", 0, 0.1259, 0.5]], "relaxed_in": "r²SCAN", "starting_structure": "a guess, made by putting other elements into another crystal's structure, and relaxing or resizing it with learned potentials"}, "values": {"mean_charges_e": {"Y": 1.72, "W": 0.88, "C": -1.48}, "charges_of_unlike_sites_e": {"Y1": 1.78, "Y2": 1.71, "C1": -1.0, "C2": -1.85, "C3": -0.95, "C4": -1.89}, "mean_basin_volumes_Å3": {"Y": 14.2, "W": 17.9, "C": 13.9}}, "ground_state": {"method": "r²SCAN", "program": "our DFT code", "energy_above_hull_meV_per_atom": 0, "magnetic_order": "none"}, "run_times": {"this_property": ["Our DFT code, r²SCAN single point with Bader charges (14 atoms, 432 k-points): 9 s on 16 vCPUs (AMD EPYC)."]}}